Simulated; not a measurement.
{"film": "amorphous InGaZnO₄ of low density (5.24 g/cm³)", "defect": "an oxygen vacancy", "series": "Oxygen vacancies in amorphous InGaZnO₄ of low density (5.24 g/cm³), from site to site", "method": "Plane-wave PAW DFT in our DFT code, at the one k-point (¼, ¼, ¼) and at the film's own fixed lattice. r²SCAN found the structures, with the middle of a smooth cutoff at 330 eV in the searches and then at 540 eV. HSE06, DD-PBE0 and HISS are single points at those structures, at 510 eV. DD-PBE0 has 1/ε∞ = 0.307 of exact exchange, by the film's calculated ε∞, and HISS is a double range-separated hybrid. An even number of electrons was relaxed without spin, and then tested for a lower magnetic state in r²SCAN, but in the hybrids only at saddles with a narrow gap. \"HSE06, relaxed\" is no single point, but has each structure converged again in HSE06. At each charge DFT relaxed starting structures about the site, and for a full shell that stayed there a learned potential proposed more. The lowest form at the site was taken, which needn't be the lowest in the cell. Where hops were searched, it then settled, step by step, into any lower minimum that it reaches with its electrons kept, either over less than 0.2 eV or, if that minimum is no hop away, by a way no higher than its lowest hop. Values are for the settled form unless they say otherwise. A vacancy lies at that O site of the perfect film which is left over when all O are matched to those by the least movement, so it can move while trapped electrons stay on some of the same metals. An ionised one often settles at another site, and its main level then includes that move. Annealing, which wasn't done, would let an ionised one find lower sites and the glass close up further about it, and so raise its levels. A hop moves an O or H by over 1.5 Å to another site, or changes what an H is bonded to. It keeps any trapped electrons at every minimum and saddle on its way, and in r²SCAN has a barrier back of at least 0.15 eV. Its barrier is r²SCAN's highest saddle over the start, with no zero-point energy or correction for images. Where it has several, those within 0.1 eV of that one were tested too, and some lower ones, as where its prefactor is large. Its rate adds the waiting time over any of them that lengthens the wait by a quarter or more in some method. An untested one may still be the slowest. A rate is along that one way, and counts no time in any minimum but the start. A hop's end may fall further. A single hop may be undone, so these aren't the activation energies of diffusion. Climbing-image nudged elastic bands (NEBs) ran towards the likeliest neighbouring minima. A saddle was sought at each hump, and any that converged was relaxed down both sides, until saddles, or NEBs with no hump, joined the two ends, or a few rounds had run. The lowest hops found are given, with each sort of end in turn. Rates are from harmonic transition-state theory with quantum modes and no thermal expansion, times Skodje and Truhlar's tunnelling factor for a parabolic barrier. A prefactor is one saddle's rate divided by exp(−barrier/kT), so it includes the zero-point energy, which the barrier leaves out. Every method's rate has r²SCAN's prefactor, in which any other mode within 15 cm⁻¹ of zero counts as 15. The modes are the whole cell's, at the lower cutoff. Structures and charges are r²SCAN's. In, Ga and Zn count as bonded to O within 2.65, 2.35 and 2.5 Å, and to H within 2.45, 2.2 and 2.25. A bond to O is broken or made if it passes that by 0.15 Å on both sides. Coordinates are in Å from the O, the vacant site, the H or the middle of two H.", "film's_making": "The film is modelled by 8 cubic, periodic and stoichiometric cells of 168 atoms, with no surface and no hydrogen of their own. A learned potential cooled each from a melt, at 10 K/ps from 1,900 to 700 K, in a swollen box that it then released, which left it less dense, with wider voids. r²SCAN relaxed the cells to zero pressure, though a cube keeps a shear stress of about 1 GPa, and aged them: it put a vacancy (neutral, and +2) or a proton at each O, or a hydride beside each metal atom, relaxed, undid that and relaxed again, and kept any form that was over 0.04 eV lower with no O–O or metal–metal bond. A wider search can still find lower ones. A sputtered or ALD film isn't made so, and its structure may differ.", "known_errors": "At 34 sites r²SCAN's search was repeated with twice the effort and another seed. Of their 50 lowest barriers, 37 stayed within 0.05 eV. The rest moved by a median of 24%, and three several-fold, mostly as the defect began in another form. At the full cutoff and with opposite finite differences, 12 hops' r²SCAN prefactors moved by 0.08 of a decade (root mean square; 20%), but the harmonic approximation itself wasn't tested. Converged again in cells eight times as large, in r²SCAN at the lower cutoff, 61 barriers moved by 0.10 eV (root mean square; 12% of their mean), and most where the defect rearranges the film widely. Nine more had saddles whose filled level lay over r²SCAN's conduction edge or within 0.3 eV of it, and at least four of those ionised. Even with their electrons kept at the defect, the nine fell by 25% on average (17% in HSE06 at those structures), and two by over 75%. At the same structures, 31 r²SCAN barriers differed in VASP by 0.05 eV (root mean square; 6%). Against the RPA at the same structures, 36 barriers of defects with H were on average 12% lower in r²SCAN, and 7 to 8% in HSE06 and DD-PBE0, while HISS's scattered by 12%. For 24 of bare vacancies, the root mean square difference was 5% in HSE06 and DD-PBE0, 10% in r²SCAN and 14% in HISS. ", "lab_check": "We found no measured barrier or rate that is known to be this defect's, so these values are unchecked. Models of films' anneals and transistors' drift that were built on like calculations have missed their tests against measurements.", "cell": {"atoms": "In24 Ga24 Zn24 O96", "side_Å": 13.5, "film's_density_g/cm³": 5.24}, "site": "cell 4, site 95 (InGaZn), an O that was chosen at random, apart from its cell's others", "charges": [{"charge": "+2", "start": {"vacant_O_site_in_the_perfect_film": {"its_metals_(and_how_many_O_each_has)": "Ga at 1.87 Å (4 O), Zn at 1.91 Å (4 O), In at 2.11 Å (5 O)", "Bader_charge_e": -1.31, "electron's_potential_energy_over_the_mean_at_O_eV": 0.24}}, "search": "10 relaxations at neighbouring places, 22 NEBs and 25 saddles", "hops": [{"hop": "the vacancy moves", "saddles_on_the_way": 1, "film's_change": {"furthest_move": "O by 1.82 Å", "move_over_0.5_Å": "2 O, 1 Zn and 2 In", "bonds_broken": "1 Ga–O and 1 Zn–O", "bonds_made": "1 In–O"}, "saddle": {"its_unstable_mode_moves_most": "O", "moving_O's_metals": "Zn at 1.83 Å (3 O), In at 2.08 Å (5 O)", "atoms_within_3.5_Å_of_the_moving_O_xyz": "O 0.00 0.00 0.00; Zn -1.27 -0.75 1.08; In 0.85 1.85 -0.43; Ga -0.98 0.09 -2.38; O -1.31 -1.72 -1.98; O -0.14 1.80 -2.32; O 0.31 2.85 1.32; O 2.53 1.21 -1.47; In 2.37 -1.18 1.88; O -1.75 -2.65 0.78; O 2.58 0.99 1.98", "imaginary_wavenumber_cm⁻¹": 170}, "end": {"metals_about_the_emptied_site": "InGaZn"}, "end_over_the_start_eV": {"r²SCAN": -0.45, "HSE06": -0.44, "DD-PBE0": -0.39, "HISS": -0.38}, "barrier_eV": {"r²SCAN": 0.51, "HSE06": 0.58, "DD-PBE0": 0.65, "HISS": 0.75, "HSE06, relaxed": 0.58}, "barrier's_range_across_methods": {"eV": 0.24, "percent_of_their_mean": 39}, "zero-point_change_eV": -0.05, "rates": {"100 °C": {"prefactor_THz": 46.0, "log10_of_the_rate_per_second": {"r²SCAN": 6.8, "HSE06": 5.8, "DD-PBE0": 4.8, "HISS": 3.6, "HSE06, relaxed": 5.9}, "range_in_decades": 3.2}, "250 °C": {"prefactor_THz": 38.0, "log10_of_the_rate_per_second": {"r²SCAN": 8.7, "HSE06": 8.0, "DD-PBE0": 7.3, "HISS": 6.4, "HSE06, relaxed": 8.0}, "range_in_decades": 2.3}, "400 °C": {"prefactor_THz": 36.0, "log10_of_the_rate_per_second": {"r²SCAN": 9.8, "HSE06": 9.2, "DD-PBE0": 8.7, "HISS": 8.0, "HSE06, relaxed": 9.2}, "range_in_decades": 1.8}}, "notes": ["At the end, relaxing in HSE06 led to another structure, with a move of 0.5 Å, so that has no value."]}, {"hop": "the vacancy moves", "saddles_on_the_way": 3, "at_the_highest": "a rearrangement on the way", "film's_change": {"furthest_move": "O by 2.31 Å", "move_over_0.5_Å": "3 O, 1 Ga and 1 In", "bonds_broken": "2 In–O, 2 Ga–O and 1 Zn–O", "bonds_made": "1 In–O, 2 Ga–O and 2 Zn–O"}, "saddle": {"its_unstable_mode_moves_most": "O", "moving_O's_metals": "Ga at 1.87 Å (4 O), In at 2.04 Å (5 O)", "atoms_within_3.5_Å_of_the_moving_O_xyz": "O 0.00 0.00 0.00; Ga -1.85 -0.20 -0.17; In 1.25 -1.08 -1.20; Ga -0.36 2.21 -0.70; O -2.05 1.64 -0.28; In 1.40 -1.38 2.01; O 0.28 2.71 1.00; O 1.66 -2.50 0.27; O -0.20 1.70 -2.57; O -2.41 -0.88 -1.76; O 0.67 0.29 3.04; Zn -0.54 1.82 2.51; O 3.22 -0.20 -0.24; O -2.90 -1.24 0.93; O 0.00 -2.49 -2.28", "imaginary_wavenumber_cm⁻¹": 88}, "end": {"metals_about_the_emptied_site": "In2Ga"}, "end_over_the_start_eV": {"r²SCAN": -0.02, "HSE06": -0.07, "DD-PBE0": -0.03, "HISS": 0.01, "HSE06, relaxed": -0.07}, "barrier_eV": {"r²SCAN": 0.61, "HSE06": 0.65, "DD-PBE0": 0.75, "HISS": 0.89, "HSE06, relaxed": 0.65}, "barrier's_range_across_methods": {"eV": 0.28, "percent_of_their_mean": 40}, "zero-point_change_eV": -0.07, "other_saddles_that_slow_it": [{"over_r²SCAN's_highest_eV": {"r²SCAN": -0.03, "HSE06": -0.04, "DD-PBE0": -0.03, "HISS": -0.02}, "imaginary_wavenumber_cm⁻¹": 85, "zero-point_change_eV": -0.07, "prefactor_THz": {"100 °C": 91.0, "250 °C": 66.0, "400 °C": 58.0}}, {"over_r²SCAN's_highest_eV": {"r²SCAN": -0.09, "HSE06": -0.09, "DD-PBE0": -0.12, "HISS": -0.15}, "imaginary_wavenumber_cm⁻¹": 99, "zero-point_change_eV": -0.05, "prefactor_THz": {"100 °C": 83.0, "250 °C": 68.0, "400 °C": 63.0}}], "rates": {"100 °C": {"prefactor_THz": 180.0, "log10_of_the_rate_per_second": {"r²SCAN": 5.7, "HSE06": 5.3, "DD-PBE0": 3.8, "HISS": 1.8, "HSE06, relaxed": 5.3}, "range_in_decades": 3.9}, "250 °C": {"prefactor_THz": 140.0, "log10_of_the_rate_per_second": {"r²SCAN": 7.9, "HSE06": 7.6, "DD-PBE0": 6.6, "HISS": 5.1, "HSE06, relaxed": 7.6}, "range_in_decades": 2.8}, "400 °C": {"prefactor_THz": 120.0, "log10_of_the_rate_per_second": {"r²SCAN": 9.1, "HSE06": 8.8, "DD-PBE0": 8.1, "HISS": 7.0, "HSE06, relaxed": 8.8}, "range_in_decades": 2.1}}, "notes": ["Its rates count the other saddles given too, while the barrier and the prefactor beside them are those of r²SCAN's highest alone. A height over it is from single points at both saddles, as the search left them, with spin tested only at a narrow gap. Relaxed HSE06 takes HSE06's."]}, {"hop": "the vacancy moves", "saddles_on_the_way": 3, "at_the_highest": "a rearrangement on the way", "film's_change": {"furthest_move": "O by 3.62 Å", "move_over_0.5_Å": "13 O, 4 In, 5 Zn and 1 Ga", "bonds_broken": "3 In–O, 1 Ga–O and 5 Zn–O", "bonds_made": "5 In–O, 3 Ga–O and 4 Zn–O"}, "saddle": {"its_unstable_mode_moves_most": "In", "moving_O's_metals": "Zn at 1.89 Å (4 O), Zn at 1.96 Å (4 O), Zn at 2.13 Å (4 O)", "atoms_within_3.5_Å_of_the_moving_O_xyz": "O 0.00 0.00 0.00; Zn -0.74 1.56 -0.78; Zn -0.21 -1.73 -0.90; Zn -1.75 -0.16 1.21; In 2.71 0.82 0.50; O -1.88 1.86 1.14; O -0.96 -1.21 2.62; O -1.14 -2.89 0.48; O 1.52 -2.55 -1.30; O -1.71 -1.78 -2.21; O -0.33 0.69 -3.23; O -2.61 1.21 -1.83; O 2.30 0.86 2.47; O -0.04 2.98 -1.81", "imaginary_wavenumber_cm⁻¹": 90}, "end": {"metals_about_the_emptied_site": "InZn3"}, "end_over_the_start_eV": {"r²SCAN": 0.02, "HSE06": 0.35, "DD-PBE0": 0.43, "HISS": 0.59, "HSE06, relaxed": 0.35}, "barrier_eV": {"r²SCAN": 0.66, "HSE06": 0.75, "DD-PBE0": 0.81, "HISS": 0.89, "HSE06, relaxed": 0.74}, "barrier's_range_across_methods": {"eV": 0.23, "percent_of_their_mean": 30}, "zero-point_change_eV": -0.05, "rates": {"100 °C": {"prefactor_THz": 48.0, "log10_of_the_rate_per_second": {"r²SCAN": 4.7, "HSE06": 3.6, "DD-PBE0": 2.7, "HISS": 1.6, "HSE06, relaxed": 3.7}, "range_in_decades": 3.1}, "250 °C": {"prefactor_THz": 40.0, "log10_of_the_rate_per_second": {"r²SCAN": 7.2, "HSE06": 6.4, "DD-PBE0": 5.8, "HISS": 5.0, "HSE06, relaxed": 6.5}, "range_in_decades": 2.2}, "400 °C": {"prefactor_THz": 37.0, "log10_of_the_rate_per_second": {"r²SCAN": 8.6, "HSE06": 8.0, "DD-PBE0": 7.5, "HISS": 6.9, "HSE06, relaxed": 8.0}, "range_in_decades": 1.7}}}]}, {"charge": "0", "start": {"vacant_O_site_in_the_perfect_film": {"its_metals_(and_how_many_O_each_has)": "Ga at 1.87 Å (4 O), Zn at 1.91 Å (4 O), In at 2.11 Å (5 O)", "Bader_charge_e": -1.31, "electron's_potential_energy_over_the_mean_at_O_eV": 0.24}, "trapped_electrons": {"of_the_highest_filled_level": "In with 4 O has 24% (and gains 0.73 e), Zn with 2 O has 22% (and gains 0.45 e)", "closest_of_those_metals": "In–Zn at 2.60 Å, against 3.79 in the perfect film"}}, "search": "11 relaxations at neighbouring places, 16 NEBs and 16 saddles", "ionising": "It can give electrons to the conduction band. In r²SCAN the lowest such way found has its top 0.72 eV over the start. That is only an upper bound, and has no rate, since the band lies well over its true edge at this k-point. That way is lower than any hop that was found at this charge, so in r²SCAN it would probably ionise first.", "hops": [{"hop": "the vacancy moves", "saddles_on_the_way": 1, "film's_change": {"furthest_move": "O by 2.36 Å", "move_over_0.5_Å": "2 O, 2 Zn, 1 Ga and 1 In", "bonds_broken": "1 Ga–O and 1 Zn–O", "bonds_made": "1 In–O and 3 Zn–O"}, "saddle": {"its_unstable_mode_moves_most": "O", "moving_O's_metals": "Ga at 1.89 Å (4 O), Ga at 1.91 Å (3 O), Zn at 2.17 Å (3 O), Zn at 2.50 Å (4 O)", "atoms_within_3.5_Å_of_the_moving_O_xyz": "O 0.00 0.00 0.00; Ga 0.43 -1.15 1.45; Ga 1.29 1.31 -0.48; Zn -0.57 1.68 1.24; Zn -1.12 -1.11 -1.94; O 1.67 -2.22 0.66; O -1.19 -1.85 1.93; O 2.72 0.28 -1.12; O -2.33 1.13 1.46; O 0.55 2.25 -1.87; O -2.67 -1.16 -0.74; Zn -2.69 -0.77 1.28; O 0.94 -0.35 3.06; In 2.73 -1.84 -1.03", "imaginary_wavenumber_cm⁻¹": 172}, "end": {"trapped_electrons": {"of_the_highest_filled_level": "Zn with 2 O has 18% (and gains 0.47 e), Ga with 3 O has 18% (and gains 0.66 e)", "closest_of_those_metals": "Zn–Ga at 2.43 Å, against 3.23 in the perfect film"}, "metals_about_the_emptied_site": "Ga2Zn"}, "end_over_the_start_eV": {"r²SCAN": 0.72, "HSE06": 0.77, "DD-PBE0": 0.8, "HISS": 0.85, "HSE06, relaxed": 0.76}, "barrier_eV": {"r²SCAN": 1.66, "HSE06": 1.91, "DD-PBE0": 2.09, "HISS": 2.32, "HSE06, relaxed": 1.85}, "barrier's_range_across_methods": {"eV": 0.66, "percent_of_their_mean": 34}, "zero-point_change_eV": -0.08, "rates": {"100 °C": {"prefactor_THz": 92.0, "log10_of_the_rate_per_second": {"HSE06": -11.8, "DD-PBE0": -14.2, "HISS": -17.4, "HSE06, relaxed": -11.1}, "range_in_decades": 6.3}, "250 °C": {"prefactor_THz": 68.0, "log10_of_the_rate_per_second": {"HSE06": -4.6, "DD-PBE0": -6.3, "HISS": -8.5, "HSE06, relaxed": -4.0}, "range_in_decades": 4.5}, "400 °C": {"prefactor_THz": 59.0, "log10_of_the_rate_per_second": {"HSE06": -0.5, "DD-PBE0": -1.9, "HISS": -3.6, "HSE06, relaxed": -0.1}, "range_in_decades": 3.5}}, "notes": ["At the saddle, in r²SCAN, the highest filled level lies over the conduction edge or within 0.3 eV of it, so in a larger cell the band may take its electrons."]}]}], "note_on_the_runs": "A run of rough relaxations has up to four, with the time of all and the steps of the longest.", "run_times": ["rough r²SCAN relaxations of a search, in our DFT code, 6 runs (167 atoms): 238 to 483 s each on 8 vCPUs (AMD EPYC).", "rough r²SCAN bands, with their saddles and descents, in our DFT code, 38 runs (167 atoms): 153 to 1,922 s each on 8 vCPUs (AMD EPYC, Intel Xeon).", "r²SCAN saddle search and single point, in our DFT code, 4 runs (167 atoms): 328 to 591 s each on 8 vCPUs (AMD EPYC).", "single points in HSE06, DD-PBE0, HISS, with the search for lower states, in our DFT code, 7 runs (167 atoms): 39 to 124 s each on one H200.", "HSE06 saddle search and single point, in our DFT code, 3 runs (167 atoms): 30 to 45 s each on one H200.", "r²SCAN relaxation and single point, in our DFT code, 5 runs (167 atoms): 284 to 399 s each on 8 vCPUs (AMD EPYC, Intel Xeon).", "HSE06 relaxation and single point, in our DFT code, 4 runs (167 atoms): 20 to 23 s each on one H200.", "the whole cell's rough r²SCAN force constants, by finite differences, in our DFT code, 6 runs (167 atoms): 159 to 212 s each on one H200.", "HSE06 saddle search and single point, in our DFT code (167 atoms): 38 s on one H100.", "single points in HSE06, DD-PBE0, HISS, with the search for lower states, in our DFT code (167 atoms): 46 s on one H100.", "the whole cell's rough r²SCAN force constants, by finite differences, in our DFT code, 3 runs (167 atoms): 178 to 208 s each on one H100.", "single points in r²SCAN, HSE06, DD-PBE0, HISS, with the search for lower states, in our DFT code, 5 runs (167 atoms): 41 to 76 s each on one H100."]}